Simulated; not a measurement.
{"property": "nucleation of a metal on a surface: a small cluster, flat against heaped", "metal": "Mn", "atoms": 3, "substrate": "bare TiC(100)", "series": ["Mn clusters on bare TiC(100), by the number of atoms", "Clusters of 3 atoms on bare TiC(100), by the metal", "Clusters of 3 Mn atoms, by the substrate"], "slab": "The slab was cut from the bulk crystal, with 4 atomic layers. The lowest 2 are held at the bulk's places. Its cell has 104 atoms. ", "method": "Plane-wave PAW DFT, with a dipole correction, a 3×3 k-mesh and 0.15 eV of Gaussian smearing, from which the energies are extrapolated to none. r²SCAN+rVV10 (cutoff 510 eV) chose the structures. RPBE (420 eV) and PBEsol (420 eV) relaxed those again wherever they give a value, with no wider search. All are on r²SCAN+rVV10's lattice. In the DFT code each final energy had a search for lower electronic states with collinear spins, which doesn't try every magnetic order. There is no spin–orbit, zero-point or thermal term, and no vibrations were calculated. The free atom is in each method's lowest state, which needn't be the real atom's.", "search": "The learned potentials PET-MAD-S v1.6.0 and PET-OMat-S v1.0.0 (with D3) and a third one relaxed 370 random, grown and altered starts, and any that split or came within 4.3 Å of its periodic image was dropped. r²SCAN+rVV10 at 450 eV on a 2×2 k-mesh shifted off Γ began to relax 17 of their low structures, and went on with 8, of which 2 had the full settings. A potential also chose some of the relaxations' steps, but every structure here ends on DFT's own forces (at most 0.06 eV/Å, or 0.08 in the other relaxed methods).", "definitions": "A cluster is heaped if an atom sits on top of others, or stands over 1.2 Å above one and clearly further from the slab, so an upright one counts. Any other is called flat, and can be tilted, puckered or even three-dimensional. Either may be a saddle. One under which a bond of the slab has parted counts apart, as reacted. Reactions, alloying and defects weren't searched for. But for their difference, the energies are of the lower of flat and heaped, and a positive binding is a gain.", "known_errors": "This method missed our own marks against measurements. In r²SCAN+rVV10, dimers' binding on metals had a median error of 47% (0.09 eV; always guessing the measured median gives 34%), too strong in 6 of 14, with the right sign in 10 of 11 changes over 0.1 eV. Lone atoms' binding, nearly all on metals, had a median error of 26% (0.53 eV; always guessing the measured median gives 15%), too strong in 21 of 26, with the right sign in 48 of 62 changes over 0.1 eV. Whether the flat cluster of six is the lower gave the observed wetting in 50 of 59 pairs, and wrongly said 'wets' in 9 and 'does not wet' in 0, while guessing that metals alone are wetted gets 50. No nitride, silica or passivated face was among these. A search of twice the effort from another seed, on 25 random pairs of this sort, ended over 0.1 eV lower for 8 of 129 structures and as much higher for 1 (by at most 1.2 eV, or 11% of that one's binding against free atoms). It found 6 forms that the first hadn't, and missed 3. With a denser mesh (and a metal one layer thicker) or a wider sheet, the binding per atom of 12 clusters of four against free atoms moved by at most 0.09 eV (2%). Heaped less flat moved by at most 0.11 eV (10% of its mean size), but for one case whose new search missed the lowest heap, by 2.0 eV.", "energies_eV": {"heaped less flat, for the whole cluster (positive if flat is lower)": {"r²SCAN+rVV10": 1.01, "RPBE": 0.73, "PBEsol": 1.29}, "binding per atom, against lone adatoms": {"r²SCAN+rVV10": 0.67, "RPBE": 0.66, "PBEsol": 0.72}, "binding of the last atom, against a lone adatom": {"r²SCAN+rVV10": 1.0, "RPBE": 1.04, "PBEsol": 1.24}, "binding per atom, against free atoms": {"r²SCAN+rVV10": 2.64, "RPBE": 2.19, "PBEsol": 3.19}}, "agreement_on_the_sign": {"heaped less flat, for the whole cluster (positive if flat is lower)": "all 3 methods agree", "binding per atom, against lone adatoms": "all 3 methods agree"}, "structures_in_r²SCAN+rVV10": {"surface_cell_ang": [[11.02, 0.0], [0.0, 11.02]], "flat": {"shape": "planar", "raised_atoms": 0, "distances_between_neighbours_ang": [2.55, 2.55, 2.98], "each_atom's_nearest_in_the_slab_ang": ["C 2.02", "C 2.02", "C 1.98"], "heights_over_the_clean_slab's_highest_atom_but_H_ang": [2.01, 2.02, 2.01], "largest_move_of_a_slab_atom_but_H_ang": 0.12, "bader_charge_e": 1.07, "atoms'_Hirshfeld_moments_muB": [4.1, 4.1, -4.7], "moment_of_the_cell_muB": 3.1, "work_function_eV": 3.92, "binding_within_the_cluster_lifted_off_and_frozen_eV": 1.82, "binding_of_that_frozen_cluster_to_the_slab_eV": 6.11, "distance_to_its_periodic_image_ang": 8.1, "atoms_from_its_middle_ang": ["Mn -1.33 -0.97 0.00", "Mn 1.59 -0.39 0.00", "Mn -0.27 1.35 0.00"], "nearest_slab_atoms_ang": ["C -0.29 1.44 -1.99", "C -1.99 -1.17 -1.89", "C 2.29 -0.31 -1.89", "Ti 0.15 -0.77 -2.17", "Ti -2.45 1.01 -2.09", "Ti 1.87 1.88 -2.09", "Ti -0.71 3.56 -2.13", "Ti 2.71 -2.45 -2.12", "Ti -1.56 -3.31 -2.12", "C 0.57 -2.86 -1.99"]}, "heaped": {"shape": "planar", "raised_atoms": 1, "distances_between_neighbours_ang": [2.6, 2.6, 2.79], "each_atom's_nearest_in_the_slab_ang": ["C 1.97", "C 1.97", "C 4.44"], "heights_over_the_clean_slab's_highest_atom_but_H_ang": [2.02, 2.02, 4.22], "largest_move_of_a_slab_atom_but_H_ang": 0.07, "bader_charge_e": 0.8, "atoms'_Hirshfeld_moments_muB": [4.4, 4.4, -4.6], "moment_of_the_cell_muB": 4.2, "work_function_eV": 3.62, "binding_within_the_cluster_lifted_off_and_frozen_eV": 1.88, "binding_of_that_frozen_cluster_to_the_slab_eV": 5.04, "distance_to_its_periodic_image_ang": 8.8, "atoms_from_its_middle_ang": ["Mn 1.16 -0.77 -0.73", "Mn -1.16 0.77 -0.73", "Mn 0.00 0.00 1.46"], "nearest_slab_atoms_ang": ["C 1.30 -0.87 -2.69", "C -1.30 0.87 -2.69", "Ti 0.88 1.32 -2.85", "Ti -0.88 -1.32 -2.85", "Ti 3.43 -0.43 -2.86", "Ti -3.43 0.42 -2.86", "Ti -1.71 3.00 -2.86", "Ti 1.71 -3.00 -2.86"]}}, "lone_adatom": {"binding_against_the_free_atom_eV": {"r²SCAN+rVV10": 1.98, "RPBE": 1.53, "PBEsol": 2.46}, "in_r²SCAN+rVV10": {"each_atom's_nearest_in_the_slab_ang": ["C 2.04"], "heights_over_the_clean_slab's_highest_atom_but_H_ang": [2.14], "largest_move_of_a_slab_atom_but_H_ang": 0.09, "bader_charge_e": 0.52, "atoms'_Hirshfeld_moments_muB": [5.4], "moment_of_the_cell_muB": 5.8, "work_function_eV": 4.31}}, "free_atom's_unpaired_electrons": {"r²SCAN+rVV10": 5.0, "RPBE": 5.0, "PBEsol": 5.0}, "clean_slab_in_r²SCAN+rVV10": {"work_function_eV": 4.5}, "other_runs": "Those of the lone adatom, the clean slab and the other references are in this pair's record of two atoms, and each smaller cluster's in its own.", "run_times": ["relaxations with a learned potential, and not DFT, 4 runs (107 atoms): 1 to 12 s each on one shared H100.", "search for a cluster's structures on the learned potential PET-MAD-S v1.6.0 (107 atoms): 618 s on 8 vCPUs (AMD EPYC).", "search for a cluster's structures on the learned potential PET-OMat-S v1.0.0 (107 atoms): 252 s on 8 vCPUs (Intel Xeon).", "r²SCAN+rVV10 points of a first look at a cluster, in the DFT code, 6 runs (107 atoms): 17 to 18 s each on one H100.", "r²SCAN+rVV10 points of a first look at a cluster (first steps chosen on PET-MAD-S v1.6.0, corrected to them), in the DFT code, 6 runs (107 atoms): 25 to 40 s each on one H100.", "r²SCAN+rVV10 points of a first look at a cluster (first steps chosen on PET-OMat-S v1.0.0, corrected to them), in the DFT code, 5 runs (107 atoms): 23 to 28 s each on one H100.", "r²SCAN+rVV10 points that relax a cluster, in the DFT code, 3 runs (107 atoms): 13 to 32 s each on one H100.", "r²SCAN+rVV10 points that relax a cluster (first steps chosen on PET-MAD-S v1.6.0, corrected to them), in the DFT code, 4 runs (107 atoms): 34 to 109 s each on one H100.", "r²SCAN+rVV10 points that relax a cluster, with the search for lower states, in the DFT code, 2 runs (107 atoms): 59 to 75 s each on one H100.", "RPBE points that relax a cluster, with the search for lower states, in the DFT code, 2 runs (107 atoms): 34 to 36 s each on one H100.", "PBEsol points that relax a cluster, with the search for lower states, in the DFT code, 2 runs (107 atoms): 52 to 53 s each on one H100.", "r²SCAN+rVV10 single points of a cluster lifted off its slab, with the search for lower states, in the DFT code, 2 runs (3 atoms): 11 to 12 s each on one H100."]}